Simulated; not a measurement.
{"subject": "Diffusion of O as an interstitial along the coincidence interface of B20 CoSi(001) with O-terminated α-quartz SiO2(0001)", "series": ["Interstitials diffusing along the coincidence interface of B20 CoSi(001) with O-terminated α-quartz SiO2(0001), in which the moving element changes", "Diffusion of O as an interstitial along interfaces of CoSi (B20), in which the liner or cap changes"], "method": "Plane-wave PAW r²SCAN, at a cutoff of 540 eV, with no spin–orbit coupling, zero-point energy, tunnelling or entropy. The periodic cell has 281 sites and one defect, 8.8 Å from its images. Its size is fixed, as are the atoms at its second interface, 11.4 Å away. The perfect crystal's cell has 128 sites, and meshes that are about as dense. A learned potential proposed the defect's forms and the hops between them, some of several atoms at once, from 4.5 Å into the CoSi, where heights are negative, to 1.0 Å beyond the interface. The guest wasn't tried on the sites of the SiO2 or inside that, where it may lie lower. An optimiser of ours then relaxed on r²SCAN's forces the forms that might be lowest, and the forms and saddles of the lowest routes, aiming at 0.03 eV/Å, on 3 k-points and with a Gaussian smearing of 0.25 eV. Those runs had no spin. For some lesser hop it found only a path that stays under the route's top, and no saddle. Hops in which atoms pass from site to site in a ring round the cell, or that take an antisite about half its width from the rest of the defect, were left out. Each relaxed hop was traced from end to end, in steps that move no atom by more than about 1 Å, so a short one may have no points but its ends and its top. No frequencies were calculated. Each energy is a single point on 18 k-points, with a search for lower electronic states, extrapolated from a smearing of 0.15 eV. There the program solves a few k-points and interpolates to the rest, and the search's trials take a coarser mesh. The other methods are such single points on r²SCAN's deciding structures, on 18 k-points, scaled to their own volume of CoSi: PBEsol (510 eV, lengths × 1.0007) and RPBE (510 eV, lengths × 1.0174). Lengths, charges and moments are r²SCAN's. A route is a chain of hops that carries O on without end, at least partly along the named direction, and its migration barrier is its highest point over that defect's lowest form. Each migration barrier counts from the lowest state in its own cell, so where the interface binds the mover it can have a higher one than the crystal and still carry more.", "known_errors": "In random cases without a gap, a second search, twice as hard and on another potential, changed the easiest direction's value by 0.03 eV on average (2% of the mean value), and by over 0.1 eV in 4 of 32, and the other direction's by 0.02 eV on average (1% of the mean value), and by over 0.1 eV in 3 of 32. In tests, mostly of metals' grain boundaries, a new search in a cell of about twice the area changed the easiest direction's value by 0.15 eV on average (8% of the mean value), and by over 0.1 eV in 7 of 12, and the other direction's by 0.13 eV on average (6% of the mean value), and by over 0.1 eV in 3 of 11. One ordered boundary or interface at 0 K isn't a real one, which is more disordered and has many routes.", "lab_check": "This sort missed its lab check, of activation energies along wires' interfaces. Differences between liners or caps were off by 0.39 eV, or 128% of their measured size. Real liners and caps are often amorphous, and ours are crystals.", "clean_interface": {"method": "r²SCAN", "surface_cells_of_wire_and_partner": [8, 7], "angle_between_their_shortest_lattice_vectors_deg": 0.0, "wire_strain_percent": 0, "partner_principal_strains_percent": [2.9, 1.8], "wire_thickness_A": 11.4, "partner_thickness_A": 11.0, "wire_atoms_in_a_full_layer": 32, "wire_atoms_added_at_the_interface": 2, "wires_outer_layers": [{"atoms": 34, "spacing_from_the_partners_first_layer_A": 1.99}], "pairs_across_the_interface": {"Co-O": {"shortest_A": 1.89, "within_2.3_A": {"pairs_per_nm2": 2.6, "mean_A": 2.13}}, "Co-Si": {"shortest_A": 3.05}, "Si-O": {"shortest_A": 1.63, "within_2.12_A": {"pairs_per_nm2": 9.1, "mean_A": 1.69}}, "Si-Si": {"shortest_A": 2.9}}, "work_of_parting_one_layer_within_the_wire_J_m2": 3.19, "partner": "Every layer of it has distorted, by 0.24 to 0.76 Å.", "doubts": ["Some of these results are doubtful; see the notes after them."], "found_by": "learned potentials' searches over translations and the number of the wire's formula units, with the lowest forms relaxed in r²SCAN. The orientation and termination were chosen, and the interface was kept sharp.", "antisites": "The clean interface already has Si on a site of the crystal's Co (0.2 Å from the plane) and Co on a site of the crystal's Si (1.7 Å from the plane). Sites here are named by their atoms in the clean cell. So a guest or vacancy in such an atom's place is really on the other sublattice, and its binding includes that antisite's removal, while the other element in its place restores the crystal's order.", "notes_on_the_results": {"doubts": ["It has an electronic state 2.21 eV a cell below the one in which it was relaxed."]}}, "doubts": ["Some of these results are doubtful; see the notes after them."], "in_the_perfect_crystal": [{"defect": "O as an interstitial", "searched": {"PET-MAD": {"starts": 31, "forms": 3, "paths": 49}, "r²SCAN": {"forms": 2, "paths": 6, "further_tops_looked_at": 8}}, "forms": [{"form": "A", "O": {"neighbours_A": {"Si": [1.7, 1.72], "Co": [1.83, 1.87]}, "next_atom_beyond_those_A": 2.6, "Voronoi_volume_A3": 7.9, "Bader_charge_e": -1.62, "moment_muB": 0.04}, "over_the_lowest_form_eV": {"r²SCAN": 0.0}}], "main_hops": [{"hop": 1, "between_forms": ["A", "A"], "atoms_that_move_A": [["O", 2.36]], "O_at_the_top": {"neighbours_A": {"Si": [1.65, 1.78], "Co": [1.82]}, "next_atom_beyond_those_A": 2.18, "Voronoi_volume_A3": 7.9, "Bader_charge_e": -1.61, "moment_muB": 0.04}, "top_over_its_two_ends_eV": {"r²SCAN": [1.1, 1.1]}, "top_over_the_lowest_form_eV": {"r²SCAN": 1.1}}, {"hop": 2, "between_forms": ["A", "A"], "atoms_that_move_A": [["O", 1.87]], "O_at_the_top": {"neighbours_A": {"Si": [1.65, 1.97, 2.22], "Co": [1.78, 1.89]}, "next_atom_beyond_those_A": 2.78, "Voronoi_volume_A3": 8.1, "Bader_charge_e": -1.6, "moment_muB": 0.04}, "top_over_its_two_ends_eV": {"r²SCAN": [1.12, 1.12]}, "top_over_the_lowest_form_eV": {"r²SCAN": 1.12}}], "lowest_route_in_any_direction": {"hops_in_a_repeat": 8, "repeat_A": 4.38, "highest_hop": 2, "migration_barrier_eV": {"r²SCAN": 1.12, "PBEsol": 0.97, "RPBE": 0.93}}}], "at_the_interface": [{"defect": "O as an interstitial", "searched": {"PET-MAD": {"starts": 224, "forms": 137, "paths": 503}, "r²SCAN": {"forms": 58, "paths": 27, "further_tops_looked_at": 46}}, "forms": [{"form": "A", "O": {"height_A": -0.34, "neighbours_A": {"Si": [1.7, 1.73], "Co": [1.98]}, "next_atom_beyond_those_A": 2.49, "Voronoi_volume_A3": 12.5, "Bader_charge_e": -1.63, "moment_muB": -0.0}, "atoms_between_sites": ["Co", "O", "Si"], "host_atoms_well_off_their_sites": 2, "over_the_lowest_form_eV": {"r²SCAN": 0.0}}, {"form": "B", "O": {"height_A": -0.28, "neighbours_A": {"Si": [1.71, 1.72], "Co": [2.0]}, "next_atom_beyond_those_A": 2.5, "Voronoi_volume_A3": 12.6, "Bader_charge_e": -1.63, "moment_muB": 0.01}, "atoms_between_sites": ["Co", "O", "Si"], "host_atoms_well_off_their_sites": 2, "over_the_lowest_form_eV": {"r²SCAN": 0.03}}, {"form": "C", "O": {"height_A": -0.54, "neighbours_A": {"Si": [1.72, 1.75]}, "next_atom_beyond_those_A": 2.04, "Voronoi_volume_A3": 11.8, "Bader_charge_e": -1.62, "moment_muB": -0.01}, "atoms_between_sites": ["Co", "O"], "over_the_lowest_form_eV": {"r²SCAN": 0.45}}, {"form": "D", "O": {"height_A": -0.66, "neighbours_A": {"Si": [1.71], "Co": [1.86, 1.92]}, "next_atom_beyond_those_A": 2.49, "Voronoi_volume_A3": 13.0, "Bader_charge_e": -1.35, "moment_muB": 0.01}, "atoms_between_sites": ["O", "O", "Si"], "host_atoms_well_off_their_sites": 2, "over_the_lowest_form_eV": {"r²SCAN": 1.35}}, {"form": "E", "O": {"height_A": -0.48, "neighbours_A": {"Si": [1.7], "Co": [1.84, 1.85]}, "next_atom_beyond_those_A": 2.33, "Voronoi_volume_A3": 13.2, "Bader_charge_e": -1.32, "moment_muB": -0.11}, "over_the_lowest_form_eV": {"r²SCAN": 1.43}}, {"form": "F", "O": {"height_A": -1.38, "neighbours_A": {"Si": [1.67], "Co": [1.92, 1.99, 2.01]}, "next_atom_beyond_those_A": 2.47, "Voronoi_volume_A3": 10.6, "Bader_charge_e": -1.38, "moment_muB": 0.06}, "over_the_lowest_form_eV": {"r²SCAN": 1.52}}, {"form": "G", "O": {"height_A": 0.05, "neighbours_A": {"Si": [1.61], "Co": [1.9]}, "next_atom_beyond_those_A": 2.72, "Voronoi_volume_A3": 15.6, "Bader_charge_e": -1.39, "moment_muB": 0.07}, "over_the_lowest_form_eV": {"r²SCAN": 1.6}}, {"form": "H", "O": {"height_A": -0.29, "neighbours_A": {"Si": [1.63], "Co": [1.93, 2.25]}, "next_atom_beyond_those_A": 2.65, "Voronoi_volume_A3": 14.9, "Bader_charge_e": -1.41, "moment_muB": 0.03}, "over_the_lowest_form_eV": {"r²SCAN": 1.74}}, {"form": "I", "O": {"height_A": -0.47, "neighbours_A": {"Si": [1.67], "Co": [1.89, 2.05]}, "next_atom_beyond_those_A": 2.71, "Voronoi_volume_A3": 13.9, "Bader_charge_e": -1.37, "moment_muB": 0.04}, "over_the_lowest_form_eV": {"r²SCAN": 1.82}}], "main_hops": [{"hop": 1, "between_forms": ["E", "C"], "atoms_that_move_A": [["O", 1.97]], "O_at_the_top": {"height_A": -0.54, "neighbours_A": {"Si": [1.68], "Co": [1.82]}, "next_atom_beyond_those_A": 2.18, "Voronoi_volume_A3": 13.0, "Bader_charge_e": -1.39, "moment_muB": 0.06}, "top_over_its_two_ends_eV": {"r²SCAN": [0.17, 1.15]}, "top_over_the_lowest_form_eV": {"r²SCAN": 1.6}}, {"hop": 2, "between_forms": ["I", "H"], "atoms_that_move_A": [["O", 1.12]], "O_at_the_top": {"height_A": -0.49, "neighbours_A": {"Si": [1.64]}, "next_atom_beyond_those_A": 2.03, "Voronoi_volume_A3": 15.0, "Bader_charge_e": -1.4, "moment_muB": 0.05}, "top_over_its_two_ends_eV": {"r²SCAN": [0.01, 0.09]}, "top_over_the_lowest_form_eV": {"r²SCAN": 1.83}}, {"hop": 3, "between_forms": ["D", "F"], "atoms_that_move_A": [["O", 1.48], ["Si", 1.18], ["O", 0.95]], "O_at_the_top": {"height_A": -1.33, "neighbours_A": {"Si": [1.65], "Co": [1.91, 1.91]}, "next_atom_beyond_those_A": 2.27, "Voronoi_volume_A3": 10.8, "Bader_charge_e": -1.41, "moment_muB": 0.07}, "top_over_its_two_ends_eV": {"r²SCAN": [0.58, 0.42]}, "top_over_the_lowest_form_eV": {"r²SCAN": 1.94}}, {"hop": 4, "between_forms": ["F", "G"], "atoms_that_move_A": [["O", 2.25]], "O_at_the_top": {"height_A": -0.88, "neighbours_A": {"Si": [1.75, 1.79]}, "next_atom_beyond_those_A": 2.02, "Voronoi_volume_A3": 12.5, "Bader_charge_e": -1.55, "moment_muB": 0.04}, "top_over_its_two_ends_eV": {"r²SCAN": [0.59, 0.51]}, "top_over_the_lowest_form_eV": {"r²SCAN": 2.11}}], "lowest_route_along_[100]": {"hops_in_a_repeat": 16, "repeat_A": {"[100]": 8.76, "[010]": 0.0}, "highest_hop": 4, "migration_barrier_eV": {"r²SCAN": 2.11, "PBEsol": 1.54, "RPBE": 1.8}}, "lowest_route_along_[010]": "None was finished."}], "result": {"in the perfect crystal": {"migration_barrier_eV": {"r²SCAN": 1.12, "PBEsol": 0.97, "RPBE": 0.93}}, "along [100]": {"migration_barrier_eV": {"r²SCAN": 2.11, "PBEsol": 1.54, "RPBE": 1.8}}, "segregation_energy_eV_negative_if_bound": {"r²SCAN": -4.64, "PBEsol": -4.26, "RPBE": -4.32}, "easiest_top_over_the_lowest_state_in_the_perfect_crystal_eV": {"r²SCAN": -2.53, "PBEsol": -2.72, "RPBE": -2.52}, "easiest_direction_less_the_perfect_crystal_eV": {"r²SCAN": 1.0, "PBEsol": 0.57, "RPBE": 0.87}, "agreement": "The methods agree on the sign. In r²SCAN, PBEsol and RPBE the migration barrier is higher along the interface. They span 0.43 eV, or 43% of the largest.", "with_the_segregation_energy_counted": {"about": "That difference plus the segregation energy is the change in the activation energy of the flux that this defect carries, while it's dilute and in equilibrium with the perfect crystal. A strongly bound one soon fills its sites, and then gains less. Another defect may carry more.", "easiest_direction_less_the_perfect_crystal_eV": {"r²SCAN": -3.64, "PBEsol": -3.69, "RPBE": -3.45}, "agreement": "The methods agree on the sign. In r²SCAN, PBEsol and RPBE that flux has a lower activation energy along the interface. They span 0.24 eV, or 7% of the largest."}, "log10_rates": {"about": "The common logarithm of (kT/h) exp(−E/kT), per second, with that migration barrier as E. The prefactor is assumed, and entropies and correlation are left out, so it may be off by a few powers of ten. It's for a defect that is already there.", "at_100_C": {"easiest direction": {"r²SCAN": -15.6, "PBEsol": -7.9, "RPBE": -11.4, "spread": 7.7}, "perfect crystal": {"r²SCAN": -2.2, "PBEsol": -0.2, "RPBE": 0.3, "spread": 2.5}}, "at_400_C": {"easiest direction": {"r²SCAN": -2.7, "PBEsol": 1.6, "RPBE": -0.3, "spread": 4.3}, "perfect crystal": {"r²SCAN": 4.8, "PBEsol": 5.9, "RPBE": 6.2, "spread": 1.4}}}}, "structures": {"of": "O as an interstitial, at the interface, relaxed in r²SCAN", "cell_A": [[8.7644, 0.0, 0.0], [-4.3822, 17.5288, 0.0], [0.4487, 0.4788, 22.386]], "interface_at_z_A": 11.19, "symbols": "Co Co Co Co Co Co Co Co Si Si Si Si Si Si Si Si Si Si Si Si Si Si Si Si Co Co Co Co Co Co Co Co Si Si Si Si Si Si Si O O O O O O O O O O O O O O Co Co Co Co Co Co Co Co Si Si Si Si Si Si Si Si Si Si Si Si Si Si Si Si Co Co Co Co Co Co Co Co Co Co Co Co Co Co Co Co Si Si Si Si Si Si Si Si Si Si Si Si Si Si Si Si Co Co Co Co Co Co Co Co Co Co Co Co Co Co Co Co Si Si Si Si Si Si Si Si Si Si Si Si Si Si Si Si Co Co Co Co Co Co Co Co Co Co Co Co Co Co Co Co Si Si Si Si Si Si Si Si Si Si Si Si Si Si Si Si Co Co Co Co Co Co Co Co O O O O O O O O O O O O O O Si Si Si Si Si Si Si O O O O O O O O O O O O O O Si Si Si Si Si Si Si O O O O O O O O O O O O O O Si Si Si Si Si Si Si O O O O O O O O O O O O O O Si Si Si Si Si Si Si O O O O O O O O O O O O O O Si Co O", "lowest_form_A": [[6.09, 0.32, 0.77], [6.08, 4.74, 0.55], [6.12, 9.21, 0.72], [-2.66, 13.54, 0.8], [1.72, 0.31, 0.61], [1.71, 4.81, 0.56], [1.74, 9.0, 0.38], [1.7, 13.53, 0.73], [0.9, 15.66, 0.51], [4.96, 2.11, 0.06], [5.24, 7.02, 0.19], [-2.28, 12.12, 22.08], [-3.54, 15.67, 0.5], [0.88, 2.58, 0.45], [0.78, 6.86, 0.58], [0.8, 11.45, 0.41], [8.27, 0.21, 1.28], [-0.5, 4.6, 1.25], [-0.51, 8.98, 1.32], [-0.5, 13.46, 1.44], [3.87, 0.14, 1.44], [3.84, 4.6, 1.36], [3.88, 9.06, 1.36], [3.88, 13.31, 1.33], [3.03, 15.62, 1.56], [7.42, 2.46, 1.52], [-1.41, 6.84, 1.45], [-1.29, 11.28, 1.37], [-1.38, 15.61, 1.59], [3.06, 2.44, 1.38], [3.08, 6.92, 1.45], [2.89, 11.21, 1.54], [-2.71, 14.77, 20.3], [5.92, 9.87, 20.24], [5.9, 5.01, 20.36], [1.41, 17.56, 20.33], [1.66, 12.05, 20.29], [1.94, 6.84, 20.29], [1.78, 1.91, 20.29], [-2.03, 13.55, 21.18], [6.08, 8.74, 21.4], [6.09, 3.86, 21.54], [1.16, 16.25, 21.25], [1.64, 10.84, 21.44], [2.26, 5.49, 21.06], [2.32, 0.68, 21.15], [5.6, 11.29, 20.96], [5.63, 6.3, 21.34], [5.6, 1.4, 21.22], [1.35, 13.19, 21.42], [1.5, 8.0, 21.43], [0.96, 2.95, 21.24], [5.34, 15.82, 21.3], [0.8, 14.73, 2.84], [5.19, 1.59, 2.74], [5.18, 5.96, 2.68], [5.19, 10.34, 2.79], [5.15, 14.71, 2.78], [0.84, 1.57, 2.68], [0.83, 5.94, 2.71], [0.75, 10.29, 2.69], [1.69, 16.94, 2.82], [6.03, 3.79, 2.65], [6.04, 8.18, 2.72], [-2.74, 12.52, 2.78], [-2.72, 16.94, 2.79], [1.71, 3.8, 2.68], [1.69, 8.2, 2.69], [1.66, 12.57, 2.79], [3.04, 14.73, 3.63], [7.44, 1.59, 3.57], [-1.34, 5.95, 3.52], [-1.36, 10.36, 3.54], [-1.36, 14.74, 3.65], [3.05, 1.59, 3.56], [3.06, 5.98, 3.54], [3.04, 10.36, 3.58], [3.94, 16.89, 3.68], [-0.41, 3.73, 3.59], [-0.45, 8.1, 3.61], [-0.47, 12.48, 3.67], [-0.45, 16.88, 3.71], [3.94, 3.72, 3.6], [3.94, 8.12, 3.63], [3.91, 12.48, 3.68], [6.14, 0.26, 4.97], [6.12, 4.63, 4.85], [6.09, 9.03, 4.89], [-2.67, 13.41, 4.95], [1.74, 0.28, 4.94], [1.76, 4.64, 4.86], [1.72, 9.04, 4.88], [1.73, 13.4, 4.96], [0.86, 15.57, 5.03], [5.25, 2.4, 4.95], [5.25, 6.77, 4.91], [5.23, 11.18, 4.99], [-3.54, 15.56, 5.02], [0.88, 2.4, 4.94], [0.88, 6.79, 4.91], [0.85, 11.17, 4.96], [8.27, 0.2, 5.83], [-0.5, 4.61, 5.7], [-0.54, 8.98, 5.73], [-0.53, 13.36, 5.81], [3.86, 0.22, 5.86], [3.88, 4.59, 5.73], [3.86, 8.98, 5.76], [3.86, 13.36, 5.82], [3.0, 15.62, 5.88], [7.41, 2.46, 5.79], [-1.38, 6.83, 5.76], [-1.4, 11.22, 5.85], [-1.4, 15.63, 5.86], [3.01, 2.44, 5.83], [3.01, 6.84, 5.78], [2.96, 11.23, 5.86], [0.79, 14.68, 7.11], [5.19, 1.55, 7.08], [5.2, 5.92, 7.05], [5.15, 10.29, 7.12], [5.15, 14.72, 7.16], [0.8, 1.54, 7.1], [0.81, 5.92, 7.03], [0.8, 10.24, 7.06], [1.68, 16.93, 7.28], [6.08, 3.74, 7.15], [6.05, 8.15, 7.09], [-2.74, 12.55, 7.22], [-2.69, 16.95, 7.25], [1.7, 3.76, 7.09], [1.69, 8.13, 7.13], [1.62, 12.48, 7.34], [2.92, 14.61, 7.91], [7.44, 1.63, 7.91], [-1.31, 6.0, 7.91], [-1.26, 10.41, 8.03], [-1.37, 14.68, 7.91], [3.17, 1.65, 8.13], [3.06, 5.97, 7.91], [2.98, 10.28, 7.93], [3.94, 16.88, 8.21], [-0.42, 3.79, 7.93], [-0.46, 8.09, 7.93], [-0.55, 12.57, 8.04], [-0.46, 16.84, 8.15], [3.94, 3.76, 7.92], [3.9, 8.08, 8.02], [3.87, 12.49, 8.03], [6.25, 0.44, 9.34], [6.18, 4.71, 9.19], [6.13, 9.04, 9.17], [-2.74, 13.37, 9.36], [1.75, 0.42, 9.29], [1.67, 4.72, 9.16], [1.76, 8.9, 9.38], [1.74, 13.2, 9.67], [1.66, 14.68, 11.31], [5.73, 2.02, 11.4], [5.31, 6.8, 9.32], [5.23, 11.11, 9.45], [-2.91, 15.7, 9.68], [0.81, 2.5, 9.46], [0.82, 6.82, 9.42], [1.6, 9.98, 11.42], [3.96, 18.03, 10.26], [-0.5, 4.76, 10.15], [-0.52, 9.1, 9.99], [-0.76, 12.65, 10.38], [-0.92, 17.34, 10.59], [4.05, 4.71, 9.92], [4.01, 9.01, 10.14], [4.05, 12.83, 10.65], [3.81, 14.83, 9.83], [7.24, 2.67, 9.87], [-1.32, 6.98, 10.13], [0.66, 11.05, 9.42], [1.63, 15.75, 9.35], [2.87, 2.8, 10.26], [2.99, 6.68, 10.19], [2.9, 11.04, 9.99], [4.29, 12.7, 12.28], [4.03, 8.05, 11.57], [4.28, 2.72, 11.94], [0.17, 15.01, 12.02], [0.13, 9.98, 12.21], [0.28, 4.89, 11.84], [4.03, 17.7, 11.87], [-1.14, 12.22, 11.94], [7.18, 6.73, 11.99], [6.54, 1.8, 12.82], [2.55, 14.67, 12.69], [2.47, 9.67, 12.79], [2.59, 4.53, 12.82], [-1.32, 17.07, 12.2], [-0.54, 11.21, 13.05], [-0.6, 5.91, 12.91], [7.92, 1.0, 13.18], [3.67, 13.72, 13.37], [3.63, 8.59, 13.08], [3.71, 3.45, 13.3], [-0.49, 16.04, 13.13], [4.84, 14.66, 13.93], [4.88, 9.3, 13.77], [4.88, 4.23, 14.05], [0.64, 16.83, 13.95], [0.56, 12.03, 13.89], [0.53, 6.8, 13.64], [0.34, 2.0, 13.68], [-1.58, 10.49, 14.03], [7.45, 4.94, 13.98], [3.17, 17.51, 14.37], [3.02, 12.84, 14.54], [3.07, 7.4, 14.01], [2.96, 2.35, 14.2], [-1.37, 15.16, 14.15], [-2.67, 14.62, 14.94], [6.05, 9.66, 14.81], [6.2, 4.54, 14.93], [1.78, 17.08, 15.07], [1.63, 12.24, 15.09], [1.67, 7.04, 14.76], [1.49, 2.04, 14.82], [-2.42, 13.11, 15.49], [6.58, 8.3, 15.51], [6.58, 3.21, 15.74], [2.07, 15.7, 15.84], [1.96, 10.81, 15.76], [1.86, 5.72, 15.64], [1.54, 0.58, 15.5], [5.5, 10.64, 15.98], [5.87, 5.77, 15.92], [5.66, 0.73, 16.06], [1.02, 13.27, 16.18], [1.22, 8.28, 15.7], [1.16, 3.18, 15.92], [-3.01, 15.55, 16.19], [5.87, 12.07, 16.63], [6.13, 7.2, 16.62], [6.01, 2.12, 16.81], [1.47, 14.65, 16.91], [1.49, 9.56, 16.64], [1.46, 4.56, 16.69], [-3.02, 17.07, 16.72], [4.52, 12.58, 17.36], [4.75, 7.67, 17.33], [4.69, 2.72, 17.51], [0.16, 15.32, 17.58], [0.11, 9.96, 17.39], [0.11, 4.95, 17.48], [4.34, 17.28, 17.49], [-1.68, 11.9, 17.7], [7.3, 7.06, 17.73], [7.17, 1.88, 17.89], [2.62, 14.33, 18.0], [2.65, 9.24, 17.7], [2.71, 4.44, 17.7], [-1.72, 17.25, 17.65], [-0.62, 10.93, 18.44], [-0.53, 6.0, 18.54], [8.16, 0.8, 18.59], [3.78, 13.36, 18.56], [3.84, 8.44, 18.42], [3.78, 3.58, 18.54], [-0.67, 16.36, 18.49], [4.91, 14.19, 19.33], [4.75, 9.51, 19.22], [4.75, 4.62, 19.34], [0.34, 17.44, 19.13], [0.47, 11.83, 19.23], [0.66, 6.79, 19.28], [0.7, 1.55, 19.14], [-1.42, 9.99, 19.49], [7.3, 5.2, 19.59], [2.91, 17.57, 19.72], [3.06, 12.27, 19.53], [3.21, 7.39, 19.46], [3.05, 2.62, 19.57], [-1.49, 15.44, 19.52], [2.0, 4.93, 11.35], [-0.62, 15.03, 9.96], [4.99, 0.6, 10.85]], "top_of_the_easiest_route_A": [[6.09, 0.32, 0.77], [6.08, 4.74, 0.55], [6.12, 9.21, 0.72], [-2.66, 13.54, 0.8], [1.72, 0.31, 0.61], [1.71, 4.81, 0.56], [1.74, 9.0, 0.38], [1.7, 13.53, 0.73], [0.9, 15.66, 0.51], [4.96, 2.11, 0.06], [5.24, 7.02, 0.19], [-2.28, 12.12, 22.08], [-3.54, 15.67, 0.5], [0.88, 2.58, 0.45], [0.78, 6.86, 0.58], [0.8, 11.45, 0.41], [8.27, 0.21, 1.28], [-0.5, 4.6, 1.25], [-0.51, 8.98, 1.32], [-0.5, 13.46, 1.44], [3.87, 0.14, 1.44], [3.84, 4.6, 1.36], [3.88, 9.06, 1.36], [3.88, 13.31, 1.33], [3.03, 15.62, 1.56], [7.42, 2.46, 1.52], [-1.41, 6.84, 1.45], [-1.29, 11.28, 1.37], [-1.38, 15.61, 1.59], [3.06, 2.44, 1.38], [3.08, 6.92, 1.45], [2.89, 11.21, 1.54], [-2.71, 14.77, 20.3], [5.92, 9.87, 20.24], [5.9, 5.01, 20.36], [1.41, 17.56, 20.33], [1.66, 12.05, 20.29], [1.94, 6.84, 20.29], [1.78, 1.91, 20.29], [-2.03, 13.55, 21.18], [6.08, 8.74, 21.4], [6.09, 3.86, 21.54], [1.16, 16.25, 21.25], [1.64, 10.84, 21.44], [2.26, 5.49, 21.06], [2.32, 0.68, 21.15], [5.6, 11.29, 20.96], [5.63, 6.3, 21.34], [5.6, 1.4, 21.22], [1.35, 13.19, 21.42], [1.5, 8.0, 21.43], [0.96, 2.95, 21.24], [5.34, 15.82, 21.3], [0.81, 14.72, 2.84], [5.19, 1.59, 2.73], [5.19, 5.95, 2.68], [5.2, 10.33, 2.79], [5.16, 14.71, 2.78], [0.84, 1.57, 2.68], [0.84, 5.94, 2.71], [0.76, 10.28, 2.7], [1.69, 16.94, 2.81], [6.04, 3.79, 2.65], [6.04, 8.17, 2.73], [-2.73, 12.51, 2.78], [-2.72, 16.94, 2.78], [1.71, 3.8, 2.69], [1.69, 8.2, 2.7], [1.66, 12.56, 2.79], [3.05, 14.72, 3.63], [7.45, 1.59, 3.57], [-1.33, 5.95, 3.53], [-1.35, 10.35, 3.54], [-1.35, 14.73, 3.64], [3.06, 1.59, 3.56], [3.07, 5.97, 3.54], [3.05, 10.35, 3.59], [3.95, 16.88, 3.67], [-0.4, 3.72, 3.6], [-0.44, 8.09, 3.62], [-0.46, 12.47, 3.67], [-0.45, 16.87, 3.7], [3.94, 3.71, 3.6], [3.94, 8.11, 3.64], [3.92, 12.47, 3.69], [6.14, 0.26, 4.93], [6.14, 4.62, 4.86], [6.11, 9.01, 4.9], [-2.65, 13.4, 4.95], [1.75, 0.27, 4.94], [1.76, 4.63, 4.88], [1.74, 9.02, 4.89], [1.74, 13.38, 4.96], [0.87, 15.56, 5.01], [5.27, 2.4, 4.93], [5.26, 6.76, 4.92], [5.25, 11.16, 4.99], [-3.52, 15.55, 5.01], [0.88, 2.4, 4.95], [0.88, 6.77, 4.93], [0.86, 11.15, 4.96], [8.25, 0.21, 5.82], [-0.49, 4.58, 5.74], [-0.52, 8.96, 5.74], [-0.5, 13.35, 5.8], [3.87, 0.21, 5.83], [3.9, 4.58, 5.73], [3.88, 8.97, 5.77], [3.88, 13.35, 5.82], [3.0, 15.59, 5.84], [7.41, 2.45, 5.8], [-1.37, 6.8, 5.78], [-1.38, 11.2, 5.84], [-1.38, 15.63, 5.87], [3.03, 2.43, 5.82], [3.03, 6.82, 5.8], [2.98, 11.22, 5.86], [0.83, 14.68, 7.1], [5.23, 1.52, 7.06], [5.23, 5.89, 7.06], [5.17, 10.28, 7.12], [5.18, 14.7, 7.17], [0.79, 1.54, 7.1], [0.84, 5.89, 7.07], [0.82, 10.22, 7.07], [1.7, 16.95, 7.26], [6.11, 3.72, 7.16], [6.07, 8.13, 7.1], [-2.72, 12.53, 7.2], [-2.7, 16.92, 7.21], [1.71, 3.73, 7.12], [1.71, 8.11, 7.14], [1.66, 12.48, 7.34], [2.93, 14.67, 7.92], [7.41, 1.53, 8.0], [-1.28, 5.95, 7.94], [-1.24, 10.39, 8.03], [-1.3, 14.65, 7.88], [3.21, 1.61, 8.05], [3.07, 5.94, 7.92], [3.01, 10.28, 7.94], [3.86, 16.89, 7.98], [-0.4, 3.73, 7.98], [-0.44, 8.06, 7.94], [-0.52, 12.54, 8.01], [-0.39, 16.86, 8.13], [3.97, 3.74, 7.9], [3.93, 8.05, 8.05], [3.9, 12.5, 8.04], [5.55, 0.86, 9.6], [6.21, 4.64, 9.23], [6.16, 9.03, 9.18], [-2.71, 13.36, 9.34], [1.83, 0.36, 9.2], [1.76, 4.63, 9.26], [1.78, 8.9, 9.39], [1.84, 13.31, 9.6], [1.7, 14.75, 11.28], [5.67, 2.2, 11.36], [5.34, 6.76, 9.33], [5.26, 11.1, 9.44], [-2.7, 15.66, 9.64], [0.94, 2.42, 9.53], [0.86, 6.78, 9.42], [1.61, 9.99, 11.41], [3.18, 17.45, 10.46], [-0.45, 4.69, 10.15], [-0.48, 9.09, 9.99], [-0.74, 12.66, 10.36], [-0.74, 17.55, 10.45], [4.07, 4.67, 9.92], [4.04, 9.02, 10.14], [4.1, 12.86, 10.61], [3.89, 14.87, 9.8], [7.45, 2.48, 9.98], [-1.29, 6.96, 10.13], [0.7, 11.08, 9.43], [1.72, 16.02, 9.45], [3.2, 2.53, 10.09], [3.02, 6.68, 10.21], [2.94, 11.07, 9.98], [4.32, 12.74, 12.24], [4.06, 8.06, 11.58], [4.22, 2.72, 12.01], [0.19, 15.02, 12.0], [0.14, 9.97, 12.2], [0.24, 4.93, 11.88], [3.52, 17.65, 12.06], [-1.12, 12.22, 11.93], [7.16, 6.77, 11.99], [6.55, 2.16, 12.77], [2.55, 14.68, 12.67], [2.49, 9.7, 12.77], [2.55, 4.54, 12.79], [-1.08, 17.24, 12.07], [-0.53, 11.2, 13.04], [-0.66, 5.95, 12.94], [7.77, 1.19, 13.25], [3.68, 13.73, 13.34], [3.63, 8.6, 13.07], [3.65, 3.5, 13.34], [-0.45, 16.11, 13.06], [4.81, 14.69, 13.94], [4.87, 9.3, 13.8], [4.8, 4.32, 14.08], [0.66, 16.86, 13.95], [0.56, 12.02, 13.9], [0.49, 6.82, 13.67], [0.34, 2.03, 13.61], [-1.59, 10.48, 14.0], [7.39, 4.97, 14.0], [3.02, 17.86, 14.57], [3.03, 12.83, 14.5], [3.04, 7.41, 13.98], [2.92, 2.41, 14.25], [-1.44, 15.29, 14.03], [-2.66, 14.67, 14.89], [6.05, 9.68, 14.82], [6.15, 4.56, 14.95], [1.69, 17.17, 15.15], [1.64, 12.25, 15.08], [1.65, 7.06, 14.76], [1.44, 2.07, 14.82], [-2.38, 13.18, 15.45], [6.57, 8.32, 15.52], [6.5, 3.19, 15.71], [2.08, 15.78, 15.87], [1.97, 10.85, 15.78], [1.87, 5.73, 15.63], [1.49, 0.62, 15.5], [5.53, 10.7, 15.96], [5.86, 5.78, 15.97], [5.45, 0.74, 16.17], [1.05, 13.33, 16.13], [1.23, 8.3, 15.71], [1.08, 3.22, 15.9], [-2.98, 15.59, 16.16], [5.89, 12.14, 16.6], [6.11, 7.23, 16.64], [5.94, 2.14, 16.83], [1.48, 14.7, 16.9], [1.48, 9.59, 16.64], [1.42, 4.59, 16.68], [-3.02, 17.1, 16.72], [4.53, 12.63, 17.32], [4.72, 7.71, 17.31], [4.67, 2.8, 17.54], [0.16, 15.34, 17.56], [0.09, 9.99, 17.37], [0.06, 5.01, 17.44], [4.34, 17.28, 17.5], [-1.67, 11.95, 17.69], [7.26, 7.1, 17.78], [7.16, 1.87, 17.86], [2.62, 14.36, 18.0], [2.62, 9.28, 17.73], [2.64, 4.45, 17.72], [-1.72, 17.28, 17.65], [-0.64, 10.96, 18.43], [-0.55, 6.03, 18.54], [8.15, 0.82, 18.58], [3.78, 13.37, 18.54], [3.82, 8.46, 18.42], [3.75, 3.63, 18.57], [-0.68, 16.37, 18.48], [4.9, 14.19, 19.34], [4.74, 9.51, 19.23], [4.71, 4.67, 19.36], [0.34, 17.45, 19.14], [0.46, 11.84, 19.23], [0.64, 6.79, 19.29], [0.69, 1.57, 19.13], [-1.44, 10.01, 19.47], [7.29, 5.19, 19.58], [2.91, 17.58, 19.72], [3.05, 12.27, 19.5], [3.2, 7.39, 19.45], [3.05, 2.64, 19.59], [-1.5, 15.44, 19.5], [1.93, 5.12, 11.41], [-0.57, 14.98, 9.96], [-4.0, 16.62, 10.31]]}, "notes_on_the_results": {"doubts": ["For O as an interstitial, at the interface: its lowest form also has Co and Si of the clean cell over 0.7 Å from any site, as when the guest pushes an atom aside or takes its place, or the other material flexes. The relaxed hops of its routes don't pass that form, so its barriers assume equilibrium between the forms, and leaving it may take more.", "For O as an interstitial, at the interface: in r²SCAN, PBEsol and RPBE, the cell without the defect is magnetic, which may be an artefact.", "For O as an interstitial, at the interface: the final single point at its lowest form is magnetic, which lowers it by 2.67 eV in r²SCAN, 0.14 eV in PBEsol and 0.45 eV in RPBE, and it wasn't relaxed in that state.", "For O as an interstitial, at the interface: the final single point at its highest point along [100] is magnetic, which lowers it by 2.25 eV in r²SCAN and 0.21 eV in RPBE, and it wasn't relaxed in that state.", "For O as an interstitial, in the perfect crystal: the final single point at its lowest form is magnetic, which lowers it by 0.09 eV in r²SCAN, and it wasn't relaxed in that state.", "The migration barrier in the easiest direction may be too high, as a route that might be lower wasn't finished.", "r²SCAN gives CoSi moments here that are probably that functional's error, and which have moved its values at such interfaces by up to about 30%. So the other methods are the better guide."]}, "run_times": ["search for forms and paths on the learned potential PET-MAD, 2 runs (282 atoms): 4,090 to 25,112 s each on 16 vCPUs (AMD EPYC).", "r²SCAN relaxations of forms, paths and saddles in the DFT code, 128 runs (282 atoms): 195 to 14,282 s each on 16 vCPUs (AMD EPYC, AMD EPYC 9755, Intel Xeon, Intel Xeon 6975P-C, Intel Xeon Platinum 8259CL, Intel Xeon Platinum 8375C, Intel Xeon Platinum 8488C).", "search for forms and paths on the learned potential PET-MAD, 19 runs (129 to 282 atoms): 4 to 8,895 s each on 8 vCPUs (AMD EPYC, AMD EPYC 9755, Intel Xeon).", "r²SCAN relaxations of forms, paths and saddles in the DFT code, 2 runs (282 atoms): 4,725 to 7,931 s each on 32 vCPUs (AMD EPYC 9755, Intel Xeon 6975P-C).", "r²SCAN single point, with a search for lower electronic states, in the DFT code, 16 runs (129 to 282 atoms): 60 to 782 s each on one H100.", "PBEsol stresses of the perfect crystal, for its lattice, in the DFT code (8 atoms): 11 s on 16 vCPUs (AMD EPYC).", "PBEsol single point, with a search for lower electronic states, in the DFT code, 6 runs (129 to 282 atoms): 25 to 157 s each on one H100.", "RPBE stresses of the perfect crystal, for its lattice, in the DFT code (8 atoms): 11 s on 16 vCPUs (AMD EPYC).", "RPBE single point, with a search for lower electronic states, in the DFT code, 6 runs (129 to 282 atoms): 28 to 182 s each on one H100.", "r²SCAN single point, with a search for lower electronic states, in the DFT code, 2 runs (128 to 281 atoms): 40 to 598 s each on one H200.", "PBEsol single point, with a search for lower electronic states, in the DFT code, 2 runs (128 to 281 atoms): 23 to 128 s each on one H200.", "RPBE single point, with a search for lower electronic states, in the DFT code, 2 runs (128 to 281 atoms): 27 to 135 s each on one H200.", "r²SCAN relaxations of forms, paths and saddles in the DFT code, 13 runs (129 atoms): 239 to 1,298 s each on 8 vCPUs (AMD EPYC, Intel Xeon)."]}